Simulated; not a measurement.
{"material": "P4₂/nmc HfO₂(101) on P-3m1 CaMg₂N₂(0001)", "family": "junctions of semiconductors and insulators", "design": {"substrate": "CaMg2N2", "film": "HfO2 P4_2/nmc", "fit": 1}, "method": "One abrupt interface between two stoichiometric slabs in vacuum, at 0 K, with the film strained to the substrate. Indices are on the axes of each space group's standard setting. Each crystal was relaxed beforehand in r²SCAN+rVV10 in VASP. The learned potential PET-MAD ranked its faces and endings, and with D3 chose the arrangement, and but for magnetic metals and some other magnets set the film's thinning and inner displacements and each slab's far face, which DFT holds as they are. r²SCAN+rVV10 in our DFT code (PAW, 480 eV, dipole correction) relaxed up to 6 Å on each side of the interface, and the same atoms of each slab alone, for up to three pairs of endings. The values are those of the pair with the highest work of separation less the cost of its two cuts, which is the potential's less what the bare slabs gain in DFT. Band edges are those of the unstrained bulk crystals in HSE06, plus any spin–orbit shift from r²SCAN in VASP, lined up by the atoms' potentials in each slab's middle, and followed to the interface along any field there.", "check_against_measurements": {"summary": "The valence offsets were compared with published measurements on 103 pairs, whatever face was measured, and the conduction offsets on 40, many of them derived from measured gaps. They were 0.91 and 0.93 eV off (root mean square). Half of the valence offsets were within 0.38 eV, but 19 missed by over 1 eV, and the worst by 3.9 eV. Sorted afterwards, those with a face that is said to be made neutral by a partly filled plane, or with a warning of a field, did no better than predicting no change, and those with a gap of over 6 eV were about 1.2 eV off. The work and the dipole are unchecked. About a fifth of the library was added after this comparison: most of its magnets, ordered alloys and semimetals, every crystal of over 24 atoms, and those with Pr, Nd or a noble gas.", "properties": {"valence offset": {"bar": "missed, with a mean error in a change of 0.92 eV, against a bar of 0.35 and 1.76 for predicting no change", "least_change_taken_as_resolved": "0.95 eV"}, "conduction offset": {"bar": "missed, with a mean error in a change of 0.70 eV, against a bar of 0.35 and 1.42 for predicting no change", "least_change_taken_as_resolved": "0.95 eV"}}}, "warnings": ["Nothing tests how far the two crystals would react in time, or whether this interface could be grown. Other faces, endings or oxygen contents can give very different values."], "caution": "Some of these results are doubtful; see the notes after them.", "substrate": {"formula": "CaMg2N2", "space_group": "P-3m1", "lattice_lengths_A": [3.523, 3.523, 6.041], "face": "(0001)", "cells_in_the_ending": 1, "outer_planes_before_relaxing": "Mg, N at 0.6 Å, Ca at 2.2 Å", "on_the_relaxed_bare_face": "each element's outermost atom lies at a depth of 0.0 Å for Mg, 0.6 Å for N and 2.2 Å for Ca", "hse06_gap_eV": 3.31, "r2scan_rvv10_gap_without_spin_orbit_coupling_eV": 2.78, "spin_orbit_coupling_included": false, "bare_ionisation_energy_eV": 3.78, "bare_electron_affinity_eV": 0.47}, "film": {"formula": "HfO2", "space_group": "P4_2/nmc", "lattice_lengths_A": [3.564, 3.564, 5.152], "face": "(101)", "cells_in_the_ending": 1, "outer_planes_before_relaxing": "O₂, Hf₂ at 0.9 Å, O₂ at 1.6 Å, O₂ at 3.1 Å", "on_the_relaxed_bare_face": "each element's outermost atom lies at a depth of 0.0 Å for O and 0.9 Å for Hf", "note": "The lattice lengths are the unstrained crystal's, and the bare levels the strained film's.", "hse06_gap_eV": 6.3, "r2scan_rvv10_gap_without_spin_orbit_coupling_eV": 5.16, "spin_orbit_coupling_included": true, "bare_ionisation_energy_eV": 8.47, "bare_electron_affinity_eV": 2.16}, "fit": "1 cell of HfO₂(101) on 2 of CaMg₂N₂(0001), with [010] along [11-20], in 21.5 Å² and 72 atoms; the film is strained by −1.1% and −2.6% in the plane and +3.6% along its normal", "values": {"valence_offset_eV": -1.76, "conduction_offset_eV": 1.24, "work_of_separation_J_per_m2": 2.08, "shortest_distance_across_A": 1.88, "interface_dipole_eV": 2.93, "alignment": "straddling (type I), with the lower conduction edge in CaMg₂N₂ and the higher valence edge in CaMg₂N₂"}, "standard_errors": {}, "definitions": {"valence_offset_eV": "The film's valence edge less the substrate's.", "conduction_offset_eV": "The film's conduction edge less the substrate's.", "work_of_separation_J_per_m2": "The energy to part the interface into two relaxed slabs, with the film still strained.", "shortest_distance_across_A": "The shortest distance between an atom of the substrate and one of the film.", "interface_dipole_eV": "How far joining raises the film's levels against the substrate's, from where a common vacuum level puts them."}, "search": ["the learned potential PET-MAD, with D3's dispersion, relaxed 32 placings, and has a work of separation of 2.21 J/m² for this one", "CaMg₂N₂ ends, before relaxing and in one cell of its face, in Mg, N at 0.6 Å, Ca at 2.2 Å", "HfO₂ ends, before relaxing and in one cell of its face, in O₂, Hf₂ at 0.9 Å, O₂ at 1.6 Å, O₂ at 3.1 Å"], "other_endings": [], "bonding": "shortest distance across 1.88 Å (O–Mg, the film's atom first); contacts within 1.17 times their covalent radii and 0.7 Å of both atoms' shortest: O–Mg 9.3 per nm² at 1.88–1.95 Å, Hf–N 4.7 per nm² at 2.29 Å", "structure": {"cell_A": [[3.523, 0.0, 0.0], [0.0, 6.102, 0.0], [0.0, 0.0, 51.84]], "symbols": "Mg N Ca N Mg Mg N Ca N Mg Mg N Ca N Mg Mg N Ca N Mg Mg N Ca N Mg Mg N Ca N Mg O O Hf Hf O O O O Hf Hf O O O O Hf Hf O O O O Hf Hf O O O O Hf Hf O O O O Hf Hf O O O O Hf Hf O O", "substrate_atoms": 30, "positions_from_the_learned_potential_A": [[1.76, 1.02, 6.66], [0.0, 2.04, 7.26], [0.01, 0.0, 8.86], [1.76, 1.02, 10.48], [0.0, 2.03, 11.03], [1.76, 1.02, 12.72], [3.52, 2.03, 13.28], [0.0, 0.0, 14.89], [1.76, 1.02, 16.51], [3.52, 2.03, 17.07], [1.76, 1.03, 18.75], [0.0, 2.05, 19.31], [0.0, 0.07, 20.84], [1.76, 0.99, 22.23], [0.0, 1.84, 23.2], [0.0, 4.07, 6.66], [1.76, 5.09, 7.26], [1.77, 3.06, 8.86], [0.0, 4.07, 10.48], [1.76, 5.09, 11.03], [3.52, 4.07, 12.72], [1.76, 5.09, 13.28], [1.76, 3.05, 14.89], [3.52, 4.07, 16.51], [1.76, 5.09, 17.07], [3.52, 4.06, 18.76], [1.76, 5.07, 19.31], [1.76, 2.98, 20.98], [0.0, 3.99, 23.13], [1.76, 5.2, 23.14], [3.52, 5.43, 45.18], [1.77, 2.63, 45.0], [1.78, 0.47, 44.27], [0.01, 3.55, 44.28], [0.01, 1.33, 43.61], [1.77, 4.71, 43.4], [0.01, 3.39, 42.2], [1.77, 0.7, 41.96], [1.77, 4.61, 41.34], [0.01, 1.54, 41.28], [0.01, 5.45, 40.69], [1.77, 2.77, 40.41], [0.01, 1.4, 39.19], [1.77, 4.88, 38.88], [1.77, 2.68, 38.35], [0.01, 5.67, 38.2], [0.01, 3.47, 37.68], [1.77, 0.85, 37.37], [0.01, 5.53, 36.15], [1.77, 2.91, 35.85], [1.77, 0.7, 35.31], [0.01, 3.7, 35.17], [0.01, 1.5, 34.64], [1.77, 4.97, 34.33], [0.01, 3.55, 33.12], [1.77, 0.93, 32.81], [1.77, 4.83, 32.28], [0.01, 1.72, 32.13], [0.01, 5.63, 31.61], [1.77, 3.0, 31.29], [0.01, 1.58, 30.05], [1.77, 5.14, 29.66], [1.77, 2.94, 29.27], [0.01, 5.89, 28.92], [0.01, 3.7, 28.55], [1.77, 1.18, 28.14], [0.01, 5.83, 26.86], [1.77, 3.22, 26.2], [1.77, 1.05, 26.13], [0.01, 4.07, 25.4], [0.01, 1.74, 25.15], [1.77, 5.43, 25.01]], "relaxed_positions_A": [[1.76, 1.02, 6.66], [0.0, 2.04, 7.26], [0.01, 0.0, 8.86], [1.76, 1.02, 10.48], [0.0, 2.03, 11.03], [1.76, 1.02, 12.72], [3.52, 2.03, 13.28], [0.0, 0.0, 14.89], [1.76, 1.02, 16.51], [3.52, 2.03, 17.07], [1.76, 1.03, 18.77], [0.0, 2.05, 19.32], [0.0, 0.07, 20.86], [1.76, 0.99, 22.24], [0.0, 1.84, 23.22], [0.0, 4.07, 6.66], [1.76, 5.09, 7.26], [1.77, 3.06, 8.86], [0.0, 4.07, 10.48], [1.76, 5.09, 11.03], [3.52, 4.07, 12.72], [1.76, 5.09, 13.28], [1.76, 3.05, 14.89], [3.52, 4.07, 16.51], [1.76, 5.09, 17.07], [3.52, 4.06, 18.76], [1.76, 5.07, 19.31], [1.76, 2.99, 21.0], [0.0, 3.99, 23.14], [1.77, 5.19, 23.15], [3.52, 5.43, 45.16], [1.77, 2.63, 44.99], [1.78, 0.47, 44.25], [0.01, 3.56, 44.27], [0.01, 1.33, 43.6], [1.77, 4.71, 43.39], [0.01, 3.4, 42.18], [1.77, 0.7, 41.95], [1.77, 4.62, 41.33], [0.01, 1.54, 41.27], [0.01, 5.45, 40.68], [1.77, 2.78, 40.4], [0.01, 1.4, 39.18], [1.77, 4.88, 38.87], [1.77, 2.68, 38.34], [0.01, 5.68, 38.19], [0.0, 3.48, 37.67], [1.77, 0.85, 37.35], [0.01, 5.53, 36.14], [1.77, 2.91, 35.84], [1.77, 0.7, 35.3], [0.01, 3.7, 35.16], [0.0, 1.5, 34.63], [1.77, 4.98, 34.32], [0.01, 3.56, 33.1], [1.77, 0.93, 32.8], [1.77, 4.83, 32.26], [0.01, 1.73, 32.12], [0.0, 5.63, 31.6], [1.77, 3.0, 31.28], [0.01, 1.58, 30.04], [1.77, 5.14, 29.66], [1.77, 2.94, 29.26], [0.01, 5.89, 28.92], [0.01, 3.71, 28.54], [1.77, 1.18, 28.14], [0.0, 5.82, 26.86], [1.77, 3.21, 26.22], [1.77, 1.04, 26.14], [0.0, 4.07, 25.42], [0.0, 1.75, 25.16], [1.77, 5.42, 25.01]], "largest_force_eV_per_A": 0.067}, "notes_on_the_results": {"warnings": ["The slab of HfO₂ carries a field, by which its levels are put 0.16 eV lower at the interface than in its middle. The values are less sure for that."]}, "run_times": ["structure search with the learned potential PET-MAD and D3 (72 atoms): 182 s on 16 vCPUs (AMD EPYC).", "r²SCAN+rVV10 potentials and edges of a bulk crystal in our DFT code, 2 runs (5 to 6 atoms): 4 to 5 s each on 16 vCPUs (AMD EPYC).", "HSE06 band edges of a bulk crystal in our DFT code, 2 runs (5 to 6 atoms): 5 to 7 s each on 16 vCPUs (AMD EPYC).", "r²SCAN+rVV10 relaxation of a slab in our DFT code, 3 runs (30 to 72 atoms): 26 to 173 s each on 16 vCPUs (AMD EPYC, Intel Xeon).", "r²SCAN+rVV10 single point of a slab in our DFT code, 3 runs (30 to 72 atoms): 14 to 62 s each on 16 vCPUs (AMD EPYC)."]}